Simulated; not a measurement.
{"series": "Adsorption of TaCl5 on monoclinic ZrO₂(-111)", "what_changes": "how the surface is ended", "about": "These values are gathered from the members' own records, and the series may have further members that aren't given here. A pair of members is compared in the methods that have both. The methods disagree on it if two put it in opposite orders, each by more than any stated margin, and it's otherwise too close to tell if one is within that margin. Signs are counted likewise. A percentage is null where the mean size is within the margin. Agreement between methods doesn't show that they're right.", "quantities": [{"quantity": "adsorption energy, in eV", "methods_and_checks": ["Plane-wave PAW DFT, with one adsorbate in a periodic slab's cell. A learned potential proposed the poses, r²SCAN+rVV10 relaxed the best, and the other functionals took its lowest structure, which they relaxed again on metals and left as it was elsewhere, so another form may be lower in them. Each value is for the lowest structure found in which the adsorbate stays whole, counted from the clean slab and the free adsorbate, and is negative for binding. A member that reacted in every start, or in effect in its lowest structure, is missing. Reactions weren't searched for and no barrier was calculated, so a member with no remark on a lower product may be only metastable too. Members can also differ in their cell, as each one's coverage shows, and unlike surfaces in their slab's thickness and in how fully they're ended."], "members": [{"member": "bare monoclinic ZrO₂(-111)", "note": "0.8 per nm²; Ta bonded to the surface's O at 1.88 Å; its class is unchecked against measurements", "r²SCAN+rVV10": -3.43, "rev-vdW-DF2": -2.93, "RPBE-D3": -2.68, "HSE06-D3": -3.78, "ωB97M-V": -3.69}, {"member": "fluorinated monoclinic ZrO₂(-111), with 18.0 F per nm²", "note": "0.8 per nm²; Cl bonded to the surface's Zr at 2.51 Å, with 1 Ta–Cl bond much stretched, with 2 Zr–O and 2 Zr–F bonds of the slab opened; counted from a metastable form of the clean slab; its class is unchecked against measurements; its own record has a doubt", "r²SCAN+rVV10": -1.09, "rev-vdW-DF2": -0.87, "RPBE-D3": -0.87, "HSE06-D3": -1.22, "ωB97M-V": -1.19}, {"member": "hydroxylated monoclinic ZrO₂(-111), with 4.5 bridging OH per nm²", "note": "0.8 per nm²; Ta bonded to the surface's O at 1.83 Å, hydrogen-bonded, with 1 O–H bond of the slab opened; its class is unchecked against measurements", "r²SCAN+rVV10": -2.95, "rev-vdW-DF2": -2.48, "RPBE-D3": -2.41, "HSE06-D3": -3.32, "ωB97M-V": -3.19}], "agreement": {"margin": 0.05, "all methods": {"on_each_member's_sign": {"agree": 3, "disagree": 0}, "on_each_pair's_order": {"agree": 3, "disagree": 0}}, "rev-vdW-DF2 against r²SCAN+rVV10": {"on_each_member's_sign": {"agree": 3, "disagree": 0}, "on_each_pair's_order": {"agree": 3, "disagree": 0}, "mean_difference": 0.397, "mean_absolute_difference_as_percent_of_the_mean_size": 15.9, "mean_absolute_difference_in_changes_between_members_as_percent_of_their_mean_size": 12.0}, "RPBE-D3 against r²SCAN+rVV10": {"on_each_member's_sign": {"agree": 3, "disagree": 0}, "on_each_pair's_order": {"agree": 3, "disagree": 0}, "mean_difference": 0.503, "mean_absolute_difference_as_percent_of_the_mean_size": 20.2, "mean_absolute_difference_in_changes_between_members_as_percent_of_their_mean_size": 22.6}, "HSE06-D3 against r²SCAN+rVV10": {"on_each_member's_sign": {"agree": 3, "disagree": 0}, "on_each_pair's_order": {"agree": 3, "disagree": 0}, "mean_difference": -0.283, "mean_absolute_difference_as_percent_of_the_mean_size": 11.4, "mean_absolute_difference_in_changes_between_members_as_percent_of_their_mean_size": 10.3}, "ωB97M-V against r²SCAN+rVV10": {"on_each_member's_sign": {"agree": 3, "disagree": 0}, "on_each_pair's_order": {"agree": 3, "disagree": 0}, "mean_difference": -0.2, "mean_absolute_difference_as_percent_of_the_mean_size": 8.0, "mean_absolute_difference_in_changes_between_members_as_percent_of_their_mean_size": 6.8}}}]}